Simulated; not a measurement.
{"series": "Wet etching by HF₂⁻, with 3 further water molecules: M(OH)₃–M′H₃", "what_changes": "the elements M and M′", "about": "These values are gathered from the members' own records, and the series may have further members that aren't given here. A pair of members is compared in the methods that have both. The methods disagree on it if two put it in opposite orders, each by more than any stated margin, and it's otherwise too close to tell if one is within that margin. Signs are counted likewise. A percentage is null where the mean size is within the margin. Agreement between methods doesn't show that they're right.", "quantities": [{"quantity": "the free-energy barrier at 25 °C, in kJ/mol, as the largest rise from the separate reactants, their complex or an intermediate", "methods_and_checks": ["Each cluster is a free molecule, whose name gives the bond that breaks after a dash, or as atoms 1 and 2 of its SMILES, and one step's rate isn't a film's etch rate. The functionals' values are def2-TZVPD single points by PySCF 2.15.1, in SMD water unless another continuum is named, on B3LYP-D4's structures, which a learned potential proposed, and with B3LYP-D4's vibrations. Any CCSD(T) is Psi4 1.11's DLPNO, with MP2's correction to the basis limit and ωB97M-V's solvation. The separate reactants are the cluster alone, and the etchant with its waters, each at 1 mol/L but for water, which is pure. Every method's barrier is along the path whose top is the lowest found by ωB97M-V, though it may start from a minimum beside that path, and every method's highest free energy is on that same path, which needn't be the lowest by the other methods. These calculations missed their check against measurements. ωB97M-V's barriers are 13 kJ/mol (17%) off on average for molecules in water, and order 49 of 53 clearly different pairs rightly, but its differences are about as far off as the measured ones are large. Against films' etch rates it's 27 kJ/mol (30%) off for Si, Ge and their compounds, and 44 (54%) too low for metals' oxides. It orders only 24 of 35 clear pairs of films rightly, and wrongly makes nitride faster than silica in dilute HF, and Ge slower than Si in H₂O₂."], "members": [{"member": "Si(OH)₃–SiH₃", "note": "Associative.", "ωB97M-V": 56.5, "PBE0-D3(BJ)": 57.8, "r²SCAN-D4": 54.4, "LC-ωPBE-D3(BJ)": 79.4, "CCSD(T)": 67.9, "ωB97M-V in C-PCM": 53.1}, {"member": "Si(OH)₃–GeH₃", "note": "Associative.", "ωB97M-V": 50.0, "PBE0-D3(BJ)": 54.0, "r²SCAN-D4": 44.1, "LC-ωPBE-D3(BJ)": 72.9, "ωB97M-V in C-PCM": 47.2}, {"member": "Ge(OH)₃–SiH₃", "note": "Associative.", "ωB97M-V": 171.5, "PBE0-D3(BJ)": 154.7, "r²SCAN-D4": 143.8, "LC-ωPBE-D3(BJ)": 178.0, "ωB97M-V in C-PCM": 161.1}, {"member": "Ge(OH)₃–GeH₃", "note": "Associative.", "ωB97M-V": 145.2, "PBE0-D3(BJ)": 141.9, "r²SCAN-D4": 131.3, "LC-ωPBE-D3(BJ)": 166.6, "ωB97M-V in C-PCM": 127.0}, {"member": "Si(OH)₃–SnH₃", "note": "Associative.", "ωB97M-V": 48.3, "PBE0-D3(BJ)": 52.6, "r²SCAN-D4": 42.8, "LC-ωPBE-D3(BJ)": 58.7, "ωB97M-V in C-PCM": 48.0}, {"member": "Ge(OH)₃–SnH₃", "note": "Associative.", "ωB97M-V": 119.6, "PBE0-D3(BJ)": 116.9, "r²SCAN-D4": 101.3, "LC-ωPBE-D3(BJ)": 140.5, "ωB97M-V in C-PCM": 96.5}], "agreement": {"margin": 4.0, "all methods": {"on_each_member's_sign": {"agree": 6, "disagree": 0}, "on_each_pair's_order": {"agree": 13, "disagree": 0, "too_close_to_tell": 2}}, "PBE0-D3(BJ) against ωB97M-V": {"on_each_member's_sign": {"agree": 6, "disagree": 0}, "on_each_pair's_order": {"agree": 13, "disagree": 0, "too_close_to_tell": 2}, "mean_difference": -2.2, "mean_absolute_difference_as_percent_of_the_mean_size": 5.5, "mean_absolute_difference_in_changes_between_members_as_percent_of_their_mean_size": 13.6}, "r²SCAN-D4 against ωB97M-V": {"on_each_member's_sign": {"agree": 6, "disagree": 0}, "on_each_pair's_order": {"agree": 14, "disagree": 0, "too_close_to_tell": 1}, "mean_difference": -12.2, "mean_absolute_difference_as_percent_of_the_mean_size": 12.4, "mean_absolute_difference_in_changes_between_members_as_percent_of_their_mean_size": 18.1}, "LC-ωPBE-D3(BJ) against ωB97M-V": {"on_each_member's_sign": {"agree": 6, "disagree": 0}, "on_each_pair's_order": {"agree": 14, "disagree": 0, "too_close_to_tell": 1}, "mean_difference": 17.5, "mean_absolute_difference_as_percent_of_the_mean_size": 17.8, "mean_absolute_difference_in_changes_between_members_as_percent_of_their_mean_size": 12.4}, "ωB97M-V in C-PCM against ωB97M-V": {"on_each_member's_sign": {"agree": 6, "disagree": 0}, "on_each_pair's_order": {"agree": 14, "disagree": 0, "too_close_to_tell": 1}, "mean_difference": -9.7, "mean_absolute_difference_as_percent_of_the_mean_size": 9.8, "mean_absolute_difference_in_changes_between_members_as_percent_of_their_mean_size": 17.3}}}, {"quantity": "the path's highest free energy above the separate reactants at 25 °C, in kJ/mol", "methods_and_checks": ["Each cluster is a free molecule, whose name gives the bond that breaks after a dash, or as atoms 1 and 2 of its SMILES, and one step's rate isn't a film's etch rate. The functionals' values are def2-TZVPD single points by PySCF 2.15.1, in SMD water unless another continuum is named, on B3LYP-D4's structures, which a learned potential proposed, and with B3LYP-D4's vibrations. Any CCSD(T) is Psi4 1.11's DLPNO, with MP2's correction to the basis limit and ωB97M-V's solvation. The separate reactants are the cluster alone, and the etchant with its waters, each at 1 mol/L but for water, which is pure. Every method's barrier is along the path whose top is the lowest found by ωB97M-V, though it may start from a minimum beside that path, and every method's highest free energy is on that same path, which needn't be the lowest by the other methods. These calculations missed their check against measurements. ωB97M-V's barriers are 13 kJ/mol (17%) off on average for molecules in water, and order 49 of 53 clearly different pairs rightly, but its differences are about as far off as the measured ones are large. Against films' etch rates it's 27 kJ/mol (30%) off for Si, Ge and their compounds, and 44 (54%) too low for metals' oxides. It orders only 24 of 35 clear pairs of films rightly, and wrongly makes nitride faster than silica in dilute HF, and Ge slower than Si in H₂O₂."], "members": [{"member": "Si(OH)₃–SiH₃", "ωB97M-V": 56.5, "PBE0-D3(BJ)": 57.8, "r²SCAN-D4": 54.4, "LC-ωPBE-D3(BJ)": 79.4, "CCSD(T)": 67.9, "ωB97M-V in C-PCM": 53.1}, {"member": "Si(OH)₃–GeH₃", "ωB97M-V": 50.0, "PBE0-D3(BJ)": 54.0, "r²SCAN-D4": 44.1, "LC-ωPBE-D3(BJ)": 72.9, "ωB97M-V in C-PCM": 47.2}, {"member": "Ge(OH)₃–SiH₃", "ωB97M-V": 171.5, "PBE0-D3(BJ)": 154.7, "r²SCAN-D4": 143.8, "LC-ωPBE-D3(BJ)": 178.0, "ωB97M-V in C-PCM": 161.1}, {"member": "Ge(OH)₃–GeH₃", "ωB97M-V": 145.2, "PBE0-D3(BJ)": 141.9, "r²SCAN-D4": 131.3, "LC-ωPBE-D3(BJ)": 166.6, "ωB97M-V in C-PCM": 127.0}, {"member": "Si(OH)₃–SnH₃", "ωB97M-V": 48.3, "PBE0-D3(BJ)": 52.6, "r²SCAN-D4": 42.8, "LC-ωPBE-D3(BJ)": 58.7, "ωB97M-V in C-PCM": 48.0}, {"member": "Ge(OH)₃–SnH₃", "ωB97M-V": 119.6, "PBE0-D3(BJ)": 116.9, "r²SCAN-D4": 101.3, "LC-ωPBE-D3(BJ)": 140.5, "ωB97M-V in C-PCM": 96.5}], "agreement": {"margin": 4.0, "all methods": {"on_each_member's_sign": {"agree": 6, "disagree": 0}, "on_each_pair's_order": {"agree": 13, "disagree": 0, "too_close_to_tell": 2}}, "PBE0-D3(BJ) against ωB97M-V": {"on_each_member's_sign": {"agree": 6, "disagree": 0}, "on_each_pair's_order": {"agree": 13, "disagree": 0, "too_close_to_tell": 2}, "mean_difference": -2.2, "mean_absolute_difference_as_percent_of_the_mean_size": 5.5, "mean_absolute_difference_in_changes_between_members_as_percent_of_their_mean_size": 13.6}, "r²SCAN-D4 against ωB97M-V": {"on_each_member's_sign": {"agree": 6, "disagree": 0}, "on_each_pair's_order": {"agree": 14, "disagree": 0, "too_close_to_tell": 1}, "mean_difference": -12.2, "mean_absolute_difference_as_percent_of_the_mean_size": 12.4, "mean_absolute_difference_in_changes_between_members_as_percent_of_their_mean_size": 18.1}, "LC-ωPBE-D3(BJ) against ωB97M-V": {"on_each_member's_sign": {"agree": 6, "disagree": 0}, "on_each_pair's_order": {"agree": 14, "disagree": 0, "too_close_to_tell": 1}, "mean_difference": 17.5, "mean_absolute_difference_as_percent_of_the_mean_size": 17.8, "mean_absolute_difference_in_changes_between_members_as_percent_of_their_mean_size": 12.4}, "ωB97M-V in C-PCM against ωB97M-V": {"on_each_member's_sign": {"agree": 6, "disagree": 0}, "on_each_pair's_order": {"agree": 14, "disagree": 0, "too_close_to_tell": 1}, "mean_difference": -9.7, "mean_absolute_difference_as_percent_of_the_mean_size": 9.8, "mean_absolute_difference_in_changes_between_members_as_percent_of_their_mean_size": 17.3}}}]}